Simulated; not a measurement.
{"series": "Pairs of Y on a site of Ca with a defect between the sites in fluorite-type CaF2, at the charge 0", "what_changes": "the partner", "about": "These values are gathered from the members' own records, and the series may have further members that aren't given here. A pair of members is compared in the methods that have both. The methods disagree on it if two put it in opposite orders, each by more than any stated margin, and it's otherwise too close to tell if one is within that margin. Signs are counted likewise. A percentage is null where the mean size is within the margin. Agreement between methods doesn't show that they're right.", "quantities": [{"quantity": "the relaxation volume, in Å³", "methods_and_checks": ["Plane-wave PAW DFT, from supercells' stresses, with each method on its own lattice. Against measurements, and as a share of their mean size, HSE06 missed the volumes of 12 dopants in Si, Ge, GaAs and diamond by 20% on average, the pressure shifts of 16 levels in Si, Ge, GaAs and InP by 19%, and the traceless dipoles of 6 defects in Si and diamond by 26%, with every clear sign right. Most of those levels' shifts are largely the band's own. No other host was checked, and so no oxide or nitride."], "members": [{"member": "an interstitial F", "HSE06": 3.6, "DD-r²SCAN": 3.4, "r²SCAN": 3.9}, {"member": "an interstitial H", "HSE06": 2.6, "DD-r²SCAN": 2.8, "r²SCAN": 3.0}], "agreement": {"margin": 0.7, "all methods": {"on_each_member's_sign": {"agree": 2, "disagree": 0}, "on_each_pair's_order": {"agree": 0, "disagree": 0, "too_close_to_tell": 1}}, "DD-r²SCAN against HSE06": {"on_each_member's_sign": {"agree": 2, "disagree": 0}, "on_each_pair's_order": {"agree": 0, "disagree": 0, "too_close_to_tell": 1}, "mean_difference": 0.0, "mean_absolute_difference_as_percent_of_the_mean_size": 6.5, "mean_absolute_difference_in_changes_between_members_as_percent_of_their_mean_size": 40.0}, "r²SCAN against HSE06": {"on_each_member's_sign": {"agree": 2, "disagree": 0}, "on_each_pair's_order": {"agree": 1, "disagree": 0}, "mean_difference": 0.35, "mean_absolute_difference_as_percent_of_the_mean_size": 11.3, "mean_absolute_difference_in_changes_between_members_as_percent_of_their_mean_size": 10.0}}}]}